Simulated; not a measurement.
{"formula": "Ca2Zr7O16", "space_group": "R-3", "property": "band gap", "method": {"name": "HSE06, without phonons or spin–orbit coupling, but for the values that name the coupling", "program": "dft"}, "notes": ["Coordinates of k are in the reciprocal axes of the conventional cell."], "structure": {"cell": {"a": 6.368, "c": 26.512}, "sites": [["Ca", "6c", 0, 0, 0.3332], ["Zr", "3a", 0, 0, 0], ["Zr", "18f", 0.001, 0.3734, 0.8862], ["O", "6c", 0, 0, 0.2387], ["O", "6c", 0, 0, 0.425], ["O", "18f", 0.0084, 0.2901, 0.9599], ["O", "18f", 0.0141, 0.2906, 0.1361]], "relaxed_in": "r²SCAN", "starting_structure": "a guess, made by putting other elements into another crystal's structure, and relaxing or resizing it with learned potentials"}, "values": {"band_gap_eV": 5.49, "gap_type": "indirect", "valence_top_at": "zone-boundary point k = (0, 0, 1.5)", "conduction_bottom_at": "zone-boundary point k = (0, 0.5, 1)", "least_direct_gap_eV": 5.62, "least_direct_gap_at": "zone-boundary point k = (0, 0, 1.5)", "band_gap_with_spin_orbit_eV": 5.49}, "ground_state": {"method": "r²SCAN", "program": "dft", "energy_above_hull_meV_per_atom": 0, "band_gap_eV": 4.43, "magnetic_order": "none"}, "notes_on_the_results": {"notes": ["Spin–orbit coupling doesn't change the gap in r²SCAN on this structure, and so is taken not to change HSE06's."], "on_the_method": {"known_error": "In our tests on crystals other than halides to which it gave 4 to 6 eV, HSE06 missed 14 measured band gaps by 0.4 eV on average, nearly always too narrow, and 28 edges of absorption by as much, either way."}}, "run_times": {"this_property": ["HSE06 single point with band energies (25 atoms, 25 k-points, bands at 2 k-points): 77 s on 16 vCPUs (AMD EPYC).", "r²SCAN+SOC single point with band energies (25 atoms, 32 k-points, with a search for the band edges): 11 min on 16 vCPUs (AMD EPYC).", "Together these used 3.3 vCPU-hours.", "Of these, the runs added for a study of the band edges with spin–orbit coupling used 3.0 vCPU-hours."]}}